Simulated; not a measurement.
{"series": "The 180° wall on (010), with the tetragonal pattern reversed and the polar layers in register, which is locally Pbca, moving so that each oxygen stays within its own tetrahedron of cations, in bulk ZrO₂ that is strained across its polar axis", "what_changes": "the strain along a", "about": "These values are gathered from the members' own records, and the series may have further members that aren't given here. A pair of members is compared in the methods that have both. The methods disagree on it if two put it in opposite orders, each by more than any stated margin, and it's otherwise too close to tell if one is within that margin. Signs are counted likewise. A percentage is null where the mean size is within the margin. Agreement between methods doesn't show that they're right.", "quantities": [{"quantity": "the wall's energy, in mJ/m²", "methods_and_checks": ["Plane-wave PAW DFT at 0 K in the DFT code. r²SCAN+rVV10, r²SCAN and PBEsol each have their own structures, and the LDA and HSE06 are single points on the first's, scaled to their own lattices. No directly measured wall energy was found to check these against."], "members": [{"member": "−3%", "r²SCAN+rVV10": -42.0, "r²SCAN": -34.4, "PBEsol": -33.1, "LDA": -35.9, "HSE06": -29.0}, {"member": "−1.5%", "r²SCAN+rVV10": -33.7, "r²SCAN": -24.7, "PBEsol": -26.2, "LDA": -31.2, "HSE06": -18.6}, {"member": "0%", "r²SCAN+rVV10": -22.6, "r²SCAN": -10.8, "PBEsol": -16.9, "LDA": -25.4, "HSE06": -3.9}, {"member": "+1.5%", "r²SCAN+rVV10": -6.4, "r²SCAN": 9.7, "PBEsol": -3.2, "LDA": -17.8, "HSE06": 18.5}, {"member": "+3%", "r²SCAN+rVV10": 18.7, "r²SCAN": 41.8, "PBEsol": 18.1, "LDA": -7.0, "HSE06": 54.0}], "agreement": {"margin": 2.0, "all methods": {"on_each_member's_sign": {"agree": 3, "disagree": 2}, "on_each_pair's_order": {"agree": 10, "disagree": 0}}, "r²SCAN against r²SCAN+rVV10": {"on_each_member's_sign": {"agree": 4, "disagree": 1}, "on_each_pair's_order": {"agree": 10, "disagree": 0}, "mean_difference": 13.5, "mean_absolute_difference_as_percent_of_the_mean_size": 54.8, "mean_absolute_difference_in_changes_between_members_as_percent_of_their_mean_size": 25.6}, "PBEsol against r²SCAN+rVV10": {"on_each_member's_sign": {"agree": 5, "disagree": 0}, "on_each_pair's_order": {"agree": 10, "disagree": 0}, "mean_difference": 4.94, "mean_absolute_difference_as_percent_of_the_mean_size": 21.0, "mean_absolute_difference_in_changes_between_members_as_percent_of_their_mean_size": 15.7}, "LDA against r²SCAN+rVV10": {"on_each_member's_sign": {"agree": 4, "disagree": 1}, "on_each_pair's_order": {"agree": 10, "disagree": 0}, "mean_difference": -6.26, "mean_absolute_difference_as_percent_of_the_mean_size": 39.3, "mean_absolute_difference_in_changes_between_members_as_percent_of_their_mean_size": 52.1}, "HSE06 against r²SCAN+rVV10": {"on_each_member's_sign": {"agree": 4, "disagree": 1}, "on_each_pair's_order": {"agree": 10, "disagree": 0}, "mean_difference": 21.4, "mean_absolute_difference_as_percent_of_the_mean_size": 86.7, "mean_absolute_difference_in_changes_between_members_as_percent_of_their_mean_size": 36.6}}}, {"quantity": "the barrier to one step of the whole wall, in mJ/m²", "methods_and_checks": ["Plane-wave PAW DFT at 0 K in the DFT code. r²SCAN+rVV10, r²SCAN and PBEsol each have their own structures, and the LDA and HSE06 are single points on the first's, scaled to their own lattices. These barriers are for a periodic cell, and none has been checked against a measurement. In AlN eight defects' effects on one changed by 100% of their mean size, on average, in a cell of twice the area."], "members": [{"member": "−3%", "note": "The barrier counts from the wall's own form, and a band can pass a monoclinic layer that lies lower than its images show.", "r²SCAN+rVV10": 324.1, "r²SCAN": 317.6, "PBEsol": 315.5, "LDA": 275.3, "HSE06": 298.3}, {"member": "−1.5%", "note": "The barrier counts from the wall's own form, and a band can pass a monoclinic layer that lies lower than its images show.", "r²SCAN+rVV10": 422.5, "r²SCAN": 394.7, "PBEsol": 385.2, "LDA": 373.0, "HSE06": 397.9}, {"member": "0%", "note": "The barrier counts from the wall's own form, and a band can pass a monoclinic layer that lies lower than its images show.", "r²SCAN+rVV10": 487.0, "r²SCAN": 470.1, "PBEsol": 457.5, "LDA": 450.1, "HSE06": 447.6}, {"member": "+1.5%", "note": "The barrier counts from the wall's own form, and a band can pass a monoclinic layer that lies lower than its images show.", "r²SCAN+rVV10": 561.9, "r²SCAN": 552.0, "PBEsol": 527.4, "LDA": 533.0, "HSE06": 515.8}, {"member": "+3%", "note": "LDA and HSE06 may have a lower path of their own. The barrier counts from the wall's own form, and a band can pass a monoclinic layer that lies lower than its images show.", "r²SCAN+rVV10": 605.9, "r²SCAN": 536.5, "PBEsol": 557.9, "HSE06": 509.7}]}]}